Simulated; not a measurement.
{"formula": "Zr(PO4)F", "space_group": "C2/c", "property": "effective masses", "method": {"name": "r²SCAN without spin–orbit coupling or phonons, as the bare bands' conductivity masses, averaged over each edge's carriers at 300 K", "program": "The DFT code and BoltzTraP2 26.3.1", "known_error": "We have no test on bands as narrow as its holes', whose masses depend strongly on the functional, and whose real carriers often hop as small polarons, while in our tests the electrons' masses of 12 semiconductors were 8% off HSE06's."}, "notes": ["A carrier's mass is the harmonic mean over directions.", "The distance to the next band is the least at one k-point, among the states within 0.1 eV of the edge.", "Coordinates of k are in the reciprocal axes of the conventional cell.", "The remaining notes are on the crystal's structure and ground state.", "The gap in r²SCAN is typically 20 to 30% too narrow, by our tests."], "structure": {"cell": {"a": 7.717, "b": 7.373, "c": 7.715, "beta": 117.81}, "sites": [["Zr", "4c", 0.25, 0.25, 0], ["P", "4e", 0, 0.1303, 0.25], ["O", "8f", 0.0978, 0.2494, 0.1585], ["O", "8f", 0.1553, 0.0084, 0.408], ["F", "4e", 0, 0.6632, 0.25]], "relaxed_in": "r²SCAN", "starting_structure": "a guess, made by putting other elements into another crystal's structure, and relaxing or resizing it with learned potentials"}, "values": {"electron_mass_mₑ": 2.1, "electron_masses_by_direction_mₑ": {"at 16° from the normal to the ab plane": 1.4, "at 16° from a": 1.7, "along b": 11}, "electron_density_of_states_mass_mₑ": 3.7, "effective_density_of_conduction_states_at_300_K_per_cm3": 1.8e+20, "conduction_bottom_at": "zone-boundary point k = (0.5, 0.5, −0.5)", "distance_to_the_next_conduction_band_eV": 0.23, "hole_mass_mₑ": 5.9, "hole_masses_by_direction_mₑ": {"at 17° from a": 4.0, "along b": 5.3, "at 17° from the normal to the ab plane": 14}, "hole_density_of_states_mass_mₑ": 12, "effective_density_of_valence_states_at_300_K_per_cm3": 9.9e+20, "valence_top_at": "near k = (0.01, 0, −0.22)", "distance_to_the_next_valence_band_eV": 0.0}, "ground_state": {"method": "r²SCAN", "program": "dft", "energy_above_hull_meV_per_atom": 7, "magnetic_order": "none"}, "run_times": {"this_property": ["r²SCAN single point with band energies, 5 runs (14 atoms, 45 k-points): from 8 s (bands at 88 k-points) to 17 s (bands at 291 k-points) on 16 vCPUs (AMD EPYC), summing to 65 s.", "r²SCAN single point with band energies (14 atoms, 45 k-points, bands at 1 k-point): 8 s on 4 vCPUs (AMD EPYC).", "BoltzTraP2, band interpolation and Boltzmann transport (14 atoms, 9 bands, 577 irreducible k-points): 10 s on 4 vCPUs (AMD EPYC).", "Together these used 19 vCPU-minutes."]}}